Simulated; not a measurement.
{"subject": "Diffusion of B as an interstitial along the Σ3 (112)[1-10] symmetric tilt boundary of RuAl (CsCl type)", "series": ["Interstitials diffusing along the Σ3 (112)[1-10] symmetric tilt boundary of RuAl (CsCl type), in which the moving element changes", "Diffusion of B as an interstitial along grain boundaries of RuAl (CsCl type), in which the boundary changes"], "method": "Plane-wave PAW r²SCAN, at a cutoff of 450 eV, with no spin–orbit coupling, zero-point energy, tunnelling or entropy. The periodic cell has 176 sites and one defect, 9.9 Å from its images. Its size is fixed, as are the atoms at its second boundary, 13.5 Å away. The perfect crystal's cell has 128 sites, and meshes that are about as dense. A learned potential proposed the defect's forms and the hops between them, some of several atoms at once, within about 4.5 Å of the boundary. An optimiser of ours then relaxed on r²SCAN's forces the forms that might be lowest, and the forms and saddles of the lowest routes, aiming at 0.03 eV/Å, on 4 k-points and with a Gaussian smearing of 0.25 eV. Those runs had no spin. For some lesser hop it found only a path that stays under the route's top, and no saddle. Hops in which atoms pass from site to site in a ring round the cell, or that take an antisite about half its width from the rest of the defect, were left out. Each relaxed hop was traced from end to end, in steps that move no atom by more than about 1 Å, so a short one may have no points but its ends and its top. No frequencies were calculated. Each energy is a single point on 24 k-points, with a search for lower electronic states, extrapolated from a smearing of 0.15 eV. There the program solves a few k-points and interpolates to the rest, and the search's trials take a coarser mesh. The other methods are such single points on r²SCAN's deciding structures, on 24 k-points, scaled to their own volume of RuAl: PBEsol (360 eV, lengths × 0.9975) and RPBE (360 eV, lengths × 1.0131). Lengths, charges and moments are r²SCAN's. A route is a chain of hops that carries B on without end, at least partly along the named direction, and its migration barrier is its highest point over that defect's lowest form. Each migration barrier counts from the lowest state in its own cell, so where the boundary binds the mover it can have a higher one than the crystal and still carry more.", "known_errors": "In random cases without a gap, a second search, twice as hard and on another potential, changed the easiest direction's value by 0.03 eV on average (2% of the mean value), and by over 0.1 eV in 4 of 32, and the other direction's by 0.02 eV on average (1% of the mean value), and by over 0.1 eV in 3 of 32. In tests, mostly of metals' grain boundaries, a new search in a cell of about twice the area changed the easiest direction's value by 0.15 eV on average (8% of the mean value), and by over 0.1 eV in 7 of 12, and the other direction's by 0.13 eV on average (6% of the mean value), and by over 0.1 eV in 3 of 11. One ordered boundary or interface at 0 K isn't a real one, which is more disordered and has many routes.", "lab_check": "Too few measurements could be compared to pass or fail our migration barriers in conducting compounds. The mean error of r²SCAN was 1.56 eV for 3 loosely measured activation energies of guests in films of TiN (205% of their size, with all of ours too high). Such measurements disagree widely, and a film may have open gaps between its grains.", "clean_boundary": {"method": "r²SCAN", "crystal": "CsCl type", "sigma": 3, "disorientation_deg": 60.0, "energy_J_m2": 0.633, "excess_volume_A": 0.14, "work_of_separation_J_m2": 4.86, "roomiest_hole_radius_A": 1.87, "roomiest_hole_radius_in_the_bulk_A": 1.67, "repeat_in_coincidence_cells": 1, "found_by": "A search of 1,492 trials on interatomic potentials, ranked by the learned PET-MAD, varied the grains' slide, the boundary's number of atoms and its repeat, at the crystal's composition. r²SCAN relaxed the lowest candidates, and this is the lowest of those that ended soundly, or the simplest that ties with it."}, "in_the_perfect_crystal": [{"defect": "B as an interstitial", "searched": {"PET-MAD": {"starts": 23, "forms": 2, "paths": 13}, "r²SCAN": {"forms": 1, "paths": 1, "further_tops_looked_at": 1}}, "forms": [{"form": "A", "B": {"neighbours_A": {"Al": [1.97, 1.97], "Ru": [2.04, 2.04, 2.04, 2.04]}, "next_atom_beyond_those_A": 3.35, "Voronoi_volume_A3": 8.2, "Bader_charge_e": -1.06}, "over_the_lowest_form_eV": {"r²SCAN": 0.0}}], "main_hops": [{"hop": 1, "between_forms": ["A", "A"], "atoms_that_move_A": [["B", 2.11]], "B_at_the_top": {"neighbours_A": {"Ru": [1.83, 2.1, 2.36, 2.37], "Al": [1.92, 2.43, 2.43]}, "next_atom_beyond_those_A": 2.8, "Voronoi_volume_A3": 9.4, "Bader_charge_e": -0.55}, "top_over_its_two_ends_eV": {"r²SCAN": [1.38, 1.38]}, "top_over_the_lowest_form_eV": {"r²SCAN": 1.38}}], "lowest_route_in_any_direction": {"hops_in_a_repeat": 2, "repeat_A": 2.98, "highest_hop": 1, "migration_barrier_eV": {"r²SCAN": 1.38, "PBEsol": 1.37, "RPBE": 1.29}}}], "at_the_boundary": [{"defect": "B as an interstitial", "searched": {"PET-MAD": {"starts": 80, "forms": 13, "paths": 119}, "r²SCAN": {"forms": 6, "paths": 6, "further_tops_looked_at": 3}}, "forms": [{"form": "A", "B": {"height_A": 0.0, "neighbours_A": {"Ru": [1.97, 1.97, 2.07, 2.07], "Al": [2.07, 2.07]}, "next_atom_beyond_those_A": 3.08, "Voronoi_volume_A3": 8.5, "Bader_charge_e": -0.86, "moment_muB": 0.0}, "over_the_lowest_form_eV": {"r²SCAN": 0.0}}, {"form": "B", "B": {"height_A": 1.24, "neighbours_A": {"Al": [1.99, 2.0], "Ru": [2.02, 2.04, 2.06, 2.06]}, "next_atom_beyond_those_A": 3.32, "Voronoi_volume_A3": 8.3, "Bader_charge_e": -1.05, "moment_muB": 0.0}, "over_the_lowest_form_eV": {"r²SCAN": 1.23}}, {"form": "C", "B": {"height_A": 0.0, "neighbours_A": {"Al": [2.03, 2.09, 2.09], "Ru": [2.09, 2.09, 2.16]}, "next_atom_beyond_those_A": 2.82, "Voronoi_volume_A3": 9.0, "Bader_charge_e": -1.35, "moment_muB": 0.0}, "over_the_lowest_form_eV": {"r²SCAN": 1.24}}, {"form": "D", "B": {"height_A": 1.85, "neighbours_A": {"Al": [1.98, 1.98], "Ru": [2.01, 2.04, 2.06, 2.09]}, "next_atom_beyond_those_A": 3.3, "Voronoi_volume_A3": 8.3, "Bader_charge_e": -1.09, "moment_muB": 0.0}, "over_the_lowest_form_eV": {"r²SCAN": 1.58}}, {"form": "E", "B": {"height_A": 1.14, "neighbours_A": {"Ru": [1.84, 1.88], "Al": [2.19, 2.2, 2.24, 2.24]}, "next_atom_beyond_those_A": 3.17, "Voronoi_volume_A3": 9.2, "Bader_charge_e": -0.9, "moment_muB": -0.0}, "over_the_lowest_form_eV": {"r²SCAN": 2.21}}], "main_hops": [{"hop": 1, "between_forms": ["A", "B"], "atoms_that_move_A": [["B", 2.78]], "B_at_the_top": {"height_A": 0.66, "neighbours_A": {"Ru": [1.9, 1.93, 2.12], "Al": [2.12, 2.25]}, "next_atom_beyond_those_A": 2.52, "Voronoi_volume_A3": 9.6, "Bader_charge_e": -0.54, "moment_muB": -0.0}, "top_over_its_two_ends_eV": {"r²SCAN": [1.89, 0.66]}, "top_over_the_lowest_form_eV": {"r²SCAN": 1.89}}, {"hop": 2, "between_forms": ["B", "C"], "atoms_that_move_A": [["B", 2.43]], "B_at_the_top": {"height_A": 0.63, "neighbours_A": {"Ru": [1.87, 2.11, 2.12], "Al": [1.98, 2.28]}, "next_atom_beyond_those_A": 2.55, "Voronoi_volume_A3": 9.6, "Bader_charge_e": -0.64, "moment_muB": -0.0}, "top_over_its_two_ends_eV": {"r²SCAN": [0.73, 0.72]}, "top_over_the_lowest_form_eV": {"r²SCAN": 1.96}}, {"hop": 3, "between_forms": ["A", "D"], "atoms_that_move_A": [["B", 2.17]], "B_at_the_top": {"height_A": 0.93, "neighbours_A": {"Ru": [1.87, 1.97, 2.41], "Al": [2.04, 2.16]}, "next_atom_beyond_those_A": 2.75, "Voronoi_volume_A3": 9.9, "Bader_charge_e": -0.56, "moment_muB": 0.0}, "top_over_its_two_ends_eV": {"r²SCAN": [2.54, 0.96]}, "top_over_the_lowest_form_eV": {"r²SCAN": 2.54}}, {"hop": 4, "between_forms": ["C", "E"], "atoms_that_move_A": [["B", 2.18]], "B_at_the_top": {"height_A": 1.14, "neighbours_A": {"Ru": [1.89, 1.93], "Al": [2.1, 2.15]}, "next_atom_beyond_those_A": 2.43, "Voronoi_volume_A3": 9.7, "Bader_charge_e": -0.77, "moment_muB": -0.0}, "top_over_its_two_ends_eV": {"r²SCAN": [1.38, 0.41]}, "top_over_the_lowest_form_eV": {"r²SCAN": 2.62}}], "lowest_route_along_[1-10]": {"hops_in_a_repeat": 2, "repeat_A": {"[1-10]": 4.22, "[11-1]": 0.0}, "highest_hop": 1, "migration_barrier_eV": {"r²SCAN": 1.89, "PBEsol": 1.87, "RPBE": 1.75}}, "lowest_route_along_[11-1]": {"hops_in_a_repeat": 5, "repeat_A": {"[1-10]": 4.22, "[11-1]": 5.17}, "highest_hop": 4, "migration_barrier_eV": {"r²SCAN": 2.62, "PBEsol": 2.56, "RPBE": 2.41}}}], "result": {"in the perfect crystal": {"migration_barrier_eV": {"r²SCAN": 1.38, "PBEsol": 1.37, "RPBE": 1.29}}, "along [1-10]": {"migration_barrier_eV": {"r²SCAN": 1.89, "PBEsol": 1.87, "RPBE": 1.75}}, "along [11-1]": {"migration_barrier_eV": {"r²SCAN": 2.62, "PBEsol": 2.56, "RPBE": 2.41}}, "segregation_energy_eV_negative_if_bound": {"r²SCAN": -1.34, "PBEsol": -1.36, "RPBE": -1.28}, "easiest_top_over_the_lowest_state_in_the_perfect_crystal_eV": {"r²SCAN": 0.54, "PBEsol": 0.51, "RPBE": 0.46}, "easiest_direction_less_the_perfect_crystal_eV": {"r²SCAN": 0.51, "PBEsol": 0.5, "RPBE": 0.45}, "agreement": "The methods agree on the sign. In r²SCAN, PBEsol and RPBE the migration barrier is higher along the boundary. They span 0.06 eV, or 12% of the largest.", "with_the_segregation_energy_counted": {"about": "That difference plus the segregation energy is the change in the activation energy of the flux that this defect carries, while it's dilute and in equilibrium with the perfect crystal. A strongly bound one soon fills its sites, and then gains less. Another defect may carry more.", "easiest_direction_less_the_perfect_crystal_eV": {"r²SCAN": -0.83, "PBEsol": -0.86, "RPBE": -0.83}, "agreement": "The methods agree on the sign. In r²SCAN, PBEsol and RPBE that flux has a lower activation energy along the boundary. They span 0.03 eV, or 3% of the largest."}, "log10_rates": {"about": "The common logarithm of (kT/h) exp(−E/kT), per second, with that migration barrier as E. The prefactor is assumed, and entropies and correlation are left out, so it may be off by a few powers of ten. It's for a defect that is already there.", "at_100_C": {"easiest direction": {"r²SCAN": -12.6, "PBEsol": -12.4, "RPBE": -10.7, "spread": 1.9}, "perfect crystal": {"r²SCAN": -5.7, "PBEsol": -5.6, "RPBE": -4.5, "spread": 1.2}}, "at_400_C": {"easiest direction": {"r²SCAN": -1.0, "PBEsol": -0.9, "RPBE": 0.0, "spread": 1.0}, "perfect crystal": {"r²SCAN": 2.8, "PBEsol": 2.9, "RPBE": 3.5, "spread": 0.7}}}}, "structures": {"of": "B as an interstitial, at the boundary, relaxed in r²SCAN", "cell_A": [[8.4373, 5.1668, 0.0], [-8.4373, 5.1668, 0.0], [0.0, 0.0, 27.0687]], "boundary_at_z_A": 13.53, "symbols": "Al Ru Ru Al Al Ru Al Ru Ru Al Al Ru Al Ru Ru Al Al Ru Al Ru Ru Al Al Ru Ru Al Ru Al Al Ru Ru Al Al Ru Ru Al Al Ru Al Ru Al Ru Al Ru Ru Al Ru Al Ru Al Al Ru Ru Al Al Ru Ru Al Al Ru Al Ru Ru Al Ru Al Al Ru Ru Al Al Ru Ru Al Al Ru Al Ru Al Ru Al Ru Ru Al Ru Al Ru Al Al Ru Ru Al Al Ru Ru Al Al Ru Al Ru Ru Al Ru Al Al Ru Ru Al Al Ru Ru Al Al Ru Al Ru Al Ru Al Ru Ru Al Ru Al Ru Al Al Ru Ru Al Al Ru Ru Al Al Ru Al Ru Ru Al Ru Al Al Ru Ru Al Al Ru Ru Al Al Ru Al Ru Al Ru Al Ru Ru Al Ru Al Ru Al Al Ru Ru Al Al Ru Ru Al Al Ru Al Ru B", "lowest_form_A": [[-3.16, 6.12, 0.0], [-3.16, 8.68, 0.0], [-1.06, 10.3, 1.26], [-1.06, 7.74, 1.36], [-1.06, 7.74, 25.71], [-1.06, 10.3, 25.81], [1.06, 0.95, 0.0], [1.06, 3.52, 0.0], [3.16, 5.14, 1.26], [3.16, 2.57, 1.36], [3.16, 2.57, 25.71], [3.16, 5.14, 25.81], [1.06, 6.12, 0.0], [1.06, 8.68, 0.0], [3.16, 10.3, 1.26], [3.16, 7.74, 1.36], [3.16, 7.74, 25.71], [3.16, 10.3, 25.81], [5.27, 6.12, 0.0], [5.27, 8.68, 0.0], [7.38, 10.3, 1.26], [7.38, 7.74, 1.36], [7.38, 7.74, 25.71], [7.38, 10.3, 25.81], [-3.17, 6.85, 2.45], [-3.17, 9.43, 2.51], [-1.06, 8.62, 3.73], [-1.06, 6.04, 3.74], [-3.16, 7.74, 4.91], [-3.17, 10.33, 4.92], [-1.05, 6.91, 6.16], [-1.06, 9.49, 6.15], [-3.16, 6.02, 7.34], [-3.16, 8.6, 7.35], [-1.06, 5.18, 8.59], [-1.05, 7.77, 8.6], [-3.16, 9.47, 9.77], [-3.16, 6.89, 9.77], [-1.06, 6.08, 11.01], [-1.06, 8.66, 11.06], [-3.16, 7.76, 12.16], [-3.18, 5.2, 12.27], [-1.01, 9.38, 13.53], [-1.07, 6.83, 13.53], [-3.18, 5.2, 14.79], [-3.16, 7.76, 14.9], [-1.06, 8.66, 16.01], [-1.06, 6.08, 16.06], [-3.16, 6.89, 17.29], [-3.15, 9.47, 17.3], [-1.05, 7.77, 18.47], [-1.06, 5.18, 18.48], [-3.16, 8.6, 19.72], [-3.16, 6.02, 19.72], [-1.06, 9.49, 20.92], [-1.05, 6.91, 20.91], [-3.17, 10.33, 22.15], [-3.16, 7.74, 22.16], [-1.06, 6.04, 23.33], [-1.06, 8.62, 23.34], [-3.17, 9.43, 24.56], [-3.17, 6.84, 24.62], [1.05, 1.68, 2.45], [1.05, 4.27, 2.51], [3.16, 3.45, 3.73], [3.16, 0.88, 3.74], [1.05, 2.57, 4.91], [1.05, 5.16, 4.92], [3.16, 1.74, 6.15], [3.16, 4.33, 6.16], [1.05, 0.85, 7.33], [1.06, 3.44, 7.35], [3.17, 0.01, 8.57], [3.17, 2.61, 8.59], [1.06, 4.31, 9.76], [1.06, 1.72, 9.75], [3.18, 0.92, 10.98], [3.19, 3.51, 11.06], [1.06, 2.74, 12.02], [1.05, -0.03, 12.11], [3.17, 4.24, 13.53], [3.1, 1.65, 13.53], [1.05, -0.03, 14.96], [1.06, 2.74, 15.05], [3.19, 3.51, 16.01], [3.18, 0.92, 16.09], [1.05, 1.72, 17.32], [1.06, 4.32, 17.31], [3.17, 2.61, 18.47], [3.17, 0.02, 18.5], [1.05, 3.44, 19.72], [1.06, 0.85, 19.74], [3.16, 4.33, 20.91], [3.16, 1.74, 20.91], [1.05, 5.16, 22.15], [1.05, 2.57, 22.16], [3.16, 0.88, 23.33], [3.16, 3.45, 23.34], [1.05, 4.27, 24.56], [1.05, 1.68, 24.62], [1.05, 6.84, 2.45], [1.05, 9.43, 2.51], [3.16, 8.62, 3.73], [3.16, 6.04, 3.74], [1.05, 7.73, 4.9], [1.05, 10.33, 4.91], [3.16, 6.91, 6.16], [3.16, 9.49, 6.15], [1.05, 6.01, 7.35], [1.05, 8.59, 7.33], [3.17, 5.18, 8.59], [3.16, 7.77, 8.6], [1.06, 9.45, 9.7], [1.06, 6.89, 9.78], [3.17, 6.08, 11.01], [3.18, 8.66, 11.06], [1.05, 7.75, 12.17], [1.06, 5.24, 12.27], [3.12, 9.38, 13.53], [3.17, 6.83, 13.53], [1.05, 5.24, 14.8], [1.06, 7.75, 14.9], [3.18, 8.66, 16.01], [3.17, 6.08, 16.06], [1.05, 6.89, 17.29], [1.06, 9.45, 17.36], [3.16, 7.77, 18.47], [3.17, 5.18, 18.48], [1.05, 8.59, 19.74], [1.05, 6.01, 19.72], [3.16, 9.49, 20.92], [3.16, 6.91, 20.91], [1.05, 10.33, 22.16], [1.05, 7.73, 22.17], [3.16, 6.04, 23.33], [3.16, 8.62, 23.34], [1.05, 9.43, 24.56], [1.05, 6.84, 24.62], [5.27, 6.85, 2.45], [5.27, 9.43, 2.51], [7.38, 8.62, 3.73], [7.38, 6.04, 3.74], [5.27, 7.74, 4.91], [5.27, 10.33, 4.92], [7.38, 6.91, 6.15], [7.38, 9.49, 6.16], [5.27, 6.02, 7.34], [5.27, 8.6, 7.35], [7.38, 5.18, 8.57], [7.38, 7.77, 8.59], [5.26, 9.47, 9.77], [5.27, 6.89, 9.77], [7.37, 6.08, 10.98], [7.36, 8.68, 11.06], [5.27, 7.76, 12.16], [5.29, 5.2, 12.27], [7.38, 9.41, 13.53], [7.44, 6.81, 13.53], [5.29, 5.2, 14.79], [5.27, 7.76, 14.9], [7.36, 8.68, 16.01], [7.37, 6.08, 16.09], [5.27, 6.89, 17.29], [5.27, 9.47, 17.3], [7.38, 7.78, 18.47], [7.38, 5.18, 18.5], [5.27, 8.6, 19.72], [5.27, 6.02, 19.72], [7.38, 9.49, 20.91], [7.38, 6.91, 20.91], [5.27, 10.33, 22.15], [5.27, 7.74, 22.16], [7.38, 6.04, 23.33], [7.38, 8.62, 23.34], [5.27, 9.43, 24.56], [5.27, 6.84, 24.62], [1.05, 1.33, 13.53]], "top_of_the_easiest_route_A": [[-3.16, 6.12, 0.0], [-3.16, 8.68, 0.0], [-1.06, 10.3, 1.26], [-1.06, 7.74, 1.36], [-1.06, 7.74, 25.71], [-1.06, 10.3, 25.81], [1.06, 0.95, 0.0], [1.06, 3.52, 0.0], [3.16, 5.14, 1.26], [3.16, 2.57, 1.36], [3.16, 2.57, 25.71], [3.16, 5.14, 25.81], [1.06, 6.12, 0.0], [1.06, 8.68, 0.0], [3.16, 10.3, 1.26], [3.16, 7.74, 1.36], [3.16, 7.74, 25.71], [3.16, 10.3, 25.81], [5.27, 6.12, 0.0], [5.27, 8.68, 0.0], [7.38, 10.3, 1.26], [7.38, 7.74, 1.36], [7.38, 7.74, 25.71], [7.38, 10.3, 25.81], [-3.17, 6.85, 2.45], [-3.17, 9.44, 2.51], [-1.07, 8.62, 3.73], [-1.07, 6.05, 3.73], [-3.18, 7.74, 4.91], [-3.19, 10.34, 4.92], [-1.07, 6.91, 6.14], [-1.09, 9.5, 6.15], [-3.18, 6.04, 7.34], [-3.2, 8.62, 7.36], [-1.09, 5.19, 8.59], [-1.07, 7.77, 8.57], [-3.2, 9.5, 9.78], [-3.17, 6.92, 9.78], [-1.07, 6.06, 11.02], [-1.07, 8.61, 11.04], [-3.15, 7.8, 12.17], [-3.17, 5.23, 12.26], [-1.12, 9.38, 13.65], [-1.04, 6.83, 13.54], [-3.08, 5.22, 14.86], [-3.06, 7.78, 14.98], [-0.99, 8.65, 16.04], [-1.0, 6.07, 16.08], [-3.12, 6.87, 17.32], [-3.13, 9.45, 17.3], [-1.02, 7.76, 18.49], [-1.02, 5.16, 18.49], [-3.14, 8.59, 19.72], [-3.13, 6.0, 19.73], [-1.03, 9.48, 20.91], [-1.03, 6.9, 20.92], [-3.15, 10.32, 22.15], [-3.15, 7.73, 22.16], [-1.05, 6.04, 23.33], [-1.04, 8.62, 23.34], [-3.16, 9.43, 24.56], [-3.16, 6.84, 24.62], [1.05, 1.68, 2.45], [1.05, 4.27, 2.51], [3.15, 3.46, 3.73], [3.15, 0.88, 3.74], [1.03, 2.58, 4.92], [1.04, 5.16, 4.92], [3.14, 1.75, 6.16], [3.14, 4.34, 6.17], [1.02, 0.86, 7.35], [1.03, 3.44, 7.36], [3.15, 0.04, 8.57], [3.13, 2.62, 8.61], [1.03, 4.3, 9.78], [1.0, 1.72, 9.79], [3.16, 0.97, 10.95], [3.14, 3.5, 11.08], [1.04, 2.57, 12.16], [0.56, -0.07, 11.96], [3.17, 4.28, 13.54], [3.34, 1.75, 13.61], [1.15, 0.03, 14.7], [1.08, 2.6, 14.9], [3.2, 3.47, 16.0], [3.22, 0.87, 16.08], [1.09, 1.7, 17.26], [1.09, 4.28, 17.29], [3.19, 2.58, 18.47], [3.2, -0.01, 18.49], [1.08, 3.42, 19.71], [1.08, 0.84, 19.71], [3.18, 4.31, 20.91], [3.18, 1.73, 20.91], [1.07, 5.16, 22.15], [1.07, 2.57, 22.16], [3.17, 0.87, 23.33], [3.18, 3.45, 23.34], [1.06, 4.26, 24.56], [1.06, 1.68, 24.62], [1.05, 6.85, 2.45], [1.05, 9.44, 2.51], [3.15, 8.63, 3.73], [3.15, 6.05, 3.74], [1.04, 7.74, 4.89], [1.03, 10.34, 4.92], [3.14, 6.92, 6.16], [3.15, 9.51, 6.15], [1.03, 6.02, 7.36], [1.02, 8.6, 7.3], [3.13, 5.2, 8.6], [3.09, 7.8, 8.6], [1.08, 9.44, 9.63], [1.02, 6.89, 9.8], [3.13, 6.1, 11.03], [3.09, 8.74, 11.15], [1.07, 7.68, 12.22], [1.04, 5.16, 12.28], [3.41, 9.26, 13.71], [3.19, 6.8, 13.56], [1.07, 5.2, 14.81], [1.1, 7.76, 14.93], [3.22, 8.61, 16.06], [3.19, 6.04, 16.08], [1.1, 6.88, 17.3], [1.11, 9.47, 17.26], [3.2, 7.75, 18.5], [3.2, 5.16, 18.49], [1.08, 8.6, 19.71], [1.08, 6.01, 19.73], [3.19, 9.48, 20.92], [3.19, 6.89, 20.92], [1.07, 10.32, 22.14], [1.07, 7.73, 22.15], [3.17, 6.04, 23.33], [3.18, 8.61, 23.34], [1.06, 9.43, 24.56], [1.06, 6.84, 24.62], [5.27, 6.85, 2.45], [5.27, 9.44, 2.51], [7.37, 8.62, 3.73], [7.37, 6.05, 3.74], [5.25, 7.75, 4.92], [5.26, 10.34, 4.92], [7.35, 6.91, 6.16], [7.36, 9.5, 6.16], [5.24, 6.03, 7.35], [5.24, 8.62, 7.36], [7.34, 5.18, 8.58], [7.34, 7.79, 8.59], [5.23, 9.51, 9.79], [5.16, 6.96, 9.76], [7.16, 6.23, 10.89], [7.35, 8.71, 11.06], [5.25, 7.79, 12.17], [5.26, 5.23, 12.26], [7.37, 9.39, 13.54], [7.4, 6.82, 13.5], [5.28, 5.19, 14.83], [5.34, 7.74, 14.92], [7.42, 8.64, 16.01], [7.43, 6.06, 16.03], [5.32, 6.86, 17.3], [5.32, 9.45, 17.31], [7.42, 7.75, 18.46], [7.42, 5.17, 18.47], [5.31, 8.59, 19.72], [5.3, 6.0, 19.72], [7.41, 9.48, 20.91], [7.41, 6.9, 20.91], [5.29, 10.32, 22.15], [5.29, 7.73, 22.16], [7.39, 6.04, 23.33], [7.39, 8.62, 23.34], [5.28, 9.43, 24.56], [5.28, 6.84, 24.62], [2.15, 0.42, 12.88]]}, "run_times": ["search for forms and paths on the learned potential PET-MAD (177 atoms): 2,184 s on 16 vCPUs (AMD EPYC).", "r²SCAN relaxations of forms, paths and saddles in the DFT code, 16 runs (129 to 177 atoms): 359 to 2,736 s each on 8 vCPUs (AMD EPYC, AMD EPYC 9755).", "search for forms and paths on the learned potential PET-MAD, 8 runs (129 to 177 atoms): 3 to 326 s each on 8 vCPUs (AMD EPYC, Intel Xeon).", "r²SCAN single point, with a search for lower electronic states, in the DFT code, 11 runs (129 to 177 atoms): 32 to 153 s each on one H100.", "PBEsol stresses of the perfect crystal, for its lattice, in the DFT code (2 atoms): 5 s on 16 vCPUs (AMD EPYC).", "PBEsol single point, with a search for lower electronic states, in the DFT code, 6 runs (129 to 177 atoms): 18 to 25 s each on one H100.", "RPBE stresses of the perfect crystal, for its lattice, in the DFT code (2 atoms): 5 s on 16 vCPUs (AMD EPYC).", "RPBE single point, with a search for lower electronic states, in the DFT code, 5 runs (129 to 177 atoms): 22 to 36 s each on one H100.", "r²SCAN single point, with a search for lower electronic states, in the DFT code, 2 runs (128 to 176 atoms): 28 to 91 s each on one H200.", "RPBE single point, with a search for lower electronic states, in the DFT code, 2 runs (128 to 176 atoms): 17 to 20 s each on one H200.", "PBEsol single point, with a search for lower electronic states, in the DFT code (128 atoms): 17 s on one H200."]}